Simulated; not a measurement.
{"property": "how strain changes a point defect's energies", "host": "α-quartz", "formula": "SiO2", "defect": "a vacancy of O paired with an interstitial H", "symbol": "v_O–H_i", "method": "Plane-wave PAW DFT, in a supercell of 144 sites with one k-point away from Γ, Gaussian smearing of 0.01 eV and no symmetry, at 0 K and without vibrations, dispersion or spin–orbit coupling. Each charge starts from its own lowest site, structure and spin, which a search of many sites, rebonded shapes and random moves had found in r²SCAN and HSE06, without strain and with an older build. HSE06 relaxed the atoms to 0.005 eV/Å without strain, and to 0.01 at each strain of the series. DD-r²SCAN and r²SCAN each moved the atoms again, without strain. Each method has its own lattice and elastic constants, and its cutoff's middle is 510 eV in HSE06, 570 eV in DD-r²SCAN and 570 eV in r²SCAN. DD-r²SCAN is a dielectric-dependent global hybrid on r²SCAN, whose 41.7% of exact exchange is the inverse of r²SCAN's optical permittivity. G₀W₀ gives only the slope of the host's gap, on r²SCAN's orbitals and lattice and among 4×4×2 k-points, and warned that its gap or screening isn't converged. Each relaxed cell was searched for lower electronic states. A strained one starts from the unstrained structure and magnetic order, so another form may come lower under strain. Dipoles come from the stress less the perfect supercell's, averaged over the defect's own symmetry. Charged formation energies have Kumagai and Oba's correction, with r²SCAN's static permittivity and its slope in the strain. Their dipoles take the band edge's own slope, in place of the program's estimated offset.", "known_error": "Against measurements, and as a share of their mean size, HSE06 missed the volumes of 12 dopants in Si, Ge, GaAs and diamond by 20% on average, the pressure shifts of 16 levels in Si, Ge, GaAs and InP by 19%, and the traceless dipoles of 6 defects in Si and diamond by 26%, with every clear sign right. Most of those levels' shifts are largely the band's own. No other host was checked, and so no oxide or nitride.", "definitions": "Strain and stress are positive in tension. The conventional cell's a lies along x and its b in the plane of x and y, and tensors are listed as xx, yy, zz, yz, xz and xy. The elastic dipole is minus the formation energy's slope in the strain, with the atoms' chemical potentials fixed. The relaxation volume is that energy's slope in the pressure, where 1 Å³ is 6.24 meV/GPa. It's the crystal's change of volume at a fixed number of sites. An atom's listed neighbours are only its nearest, and may leave out bonds that are over about a tenth longer. So these volumes and the series leave out the new site that a vacancy's atom may take elsewhere, which its formation volume and enthalpy would include. A charged defect's values depend on where its electrons go, and have the Fermi level tied to the valence band's top unless they name the conduction band. Where a strain splits either edge, dipoles and slopes take its mean, while the series takes the highest valence state and the lowest conduction one. Under biaxial strain the crystal is a film on the named plane with a free face, and under uniaxial stress a bar along the named direction with free sides, both by linear elasticity. Slopes are for the printed orientation under each equivalent plane or direction. The series takes at each sign the one that lowers the energy most, as if the defect could turn. Each charge is oriented and turned by itself, so the difference of two charges' printed slopes needn't be a level's. The values hold only for the printed form and its copies under the host's symmetry. Any form on an unlike site or along an unlike bond wasn't strained, though it can lie close in energy and have slopes of the other sign.", "notes": ["In this host relaxation volumes, and the slopes that follow from them, can depend on the supercell's size. In r²SCAN a larger supercell changed 5 of 14 tested states' relaxation volumes in this host by 12 to 26%.", "A charged state's volume from the pressure series' energies is rough in this host. A level that involves a strongly relaxed state can depend on the cell. ", "By the search it can also take the charge +3, at which it wasn't strained."], "host_crystal": {"space_group": "P3_221", "a_b_c_Å": {"HSE06": [4.982, 4.982, 5.467], "DD-r²SCAN": [4.904, 4.904, 5.392], "r²SCAN": [4.919, 4.919, 5.416]}, "volume_per_atom_Å3": {"HSE06": 13.06, "DD-r²SCAN": 12.48, "r²SCAN": 12.61}, "bulk_modulus_GPa": {"HSE06": 32, "DD-r²SCAN": 36, "r²SCAN": 38}, "elastic_constants_in_HSE06_GPa": {"C11": 87, "C12": -3, "C13": 7, "C14": 20, "C24": -20, "C33": 94, "C44": 55, "C56": 20, "C66": 45}, "band_gap_eV": {"HSE06": 7.7, "DD-r²SCAN": 10.63, "r²SCAN": 6.61}, "gap_under_pressure_meV_per_GPa": {"HSE06": 105.0, "DD-r²SCAN": 129.0, "r²SCAN": 93.1, "G₀W₀": 77.2}, "dipole_to_add_per_unit_charge_for_the_conduction_band_in_HSE06_eV": [3.5, 3.5, 3.0, 0.0, 0.0, 0.0]}, "states": [{"charge": 1, "net_spin_μB": 0, "structure_in_HSE06": {"point_group_within_0.1_Å": "1", "in_words": "One H has 1 Si at 1.47 Å, and lies 0.28 Å from a site of O, which in the perfect crystal has 2 neighbours at a mean 1.61 Å. One Si lies between the sites, with 3 O at 1.58 to 1.60 Å and 1 O at 1.82 Å. A site of Si, which in the perfect crystal has 4 neighbours at a mean 1.61 Å, is empty, with 3 O at 1.78 to 1.87 Å and 1 H at 1.88 Å from its middle. The host's other largest moves are O by 0.55 Å, O by 0.48 Å, O by 0.48 Å and O by 0.44 Å.", "nearest_atoms_Å": ["H 1.08 -0.68 1.21", "Si -0.98 0.76 -1.01", "Si 1.38 -2.00 1.77", "O -1.34 1.37 0.40", "O 0.53 0.99 -1.46", "O -1.35 -0.77 -1.13", "O -1.93 1.73 -2.23"]}, "Bader_charges_and_volumes_in_HSE06": "H -0.69 e and 14.5 Å³; Si +3.33 e and 2.9 Å³; the perfect host's O -1.68 e and 18.2 Å³; the perfect host's Si +3.35 e and 2.7 Å³", "elastic_dipole_eV": {"HSE06": [-4.1, 0.9, -2.5, 2.0, -1.5, 0.6], "DD-r²SCAN": [-3.9, 1.2, -1.9, 2.4, -1.2, 1.2], "r²SCAN": [-3.5, 1.2, -1.3, 2.4, -1.0, 1.4]}, "relaxation_volume_Å3": {"HSE06": -9.4, "DD-r²SCAN": -6.8, "r²SCAN": -5.0}, "relaxation_volume_with_the_Fermi_level_at_the_conduction_band_Å3": {"HSE06": 7.5, "DD-r²SCAN": 13.9, "r²SCAN": 9.9}, "slopes_of_the_formation_energy": {"meV_per_%_of_biaxial_strain": {"(0 0 1)": {"HSE06": 29, "DD-r²SCAN": 25, "r²SCAN": 20}}, "meV_per_%_of_strain_under_uniaxial_stress": {"[1 0 0]": {"HSE06": 48, "DD-r²SCAN": 49, "r²SCAN": 44}, "[1 1 0]": {"HSE06": -13, "DD-r²SCAN": -25, "r²SCAN": -27}, "[0 1 0]": {"HSE06": 7, "DD-r²SCAN": 7, "r²SCAN": 7}}}}, {"charge": -1, "net_spin_μB": 0, "structure_in_HSE06": {"point_group_within_0.1_Å": "1", "in_words": "One H lies between the sites, with 1 Si at 1.52 Å. A site of O, which in the perfect crystal has 2 neighbours at a mean 1.61 Å, is empty, with 1 Si at 1.19 Å and 1 Si at 1.35 Å from its middle. The host's other largest moves are Si by 0.50 Å, O by 0.33 Å and O by 0.30 Å.", "nearest_atoms_Å": ["H -0.80 -0.17 -0.05", "Si 0.46 -0.63 -0.76", "Si 1.68 1.07 0.54", "O 0.34 -2.19 -0.12", "O 1.97 -1.04 -1.59"]}, "Bader_charges_and_volumes_in_HSE06": "H -0.72 e and 9.6 Å³", "elastic_dipole_eV": {"HSE06": [-2.6, 1.3, -1.7, -2.9, 0.3, -0.4], "DD-r²SCAN": [-2.5, 2.2, -1.7, -3.4, 0.1, -0.2], "r²SCAN": [-2.2, 2.3, -1.6, -3.5, 0.2, 0.0]}, "relaxation_volume_Å3": {"HSE06": -4.8, "DD-r²SCAN": -2.7, "r²SCAN": -1.6}, "relaxation_volume_with_the_Fermi_level_at_the_conduction_band_Å3": {"HSE06": -21.6, "DD-r²SCAN": -23.4, "r²SCAN": -16.5}, "slopes_of_the_formation_energy": {"meV_per_%_of_biaxial_strain": {"(0 0 1)": {"HSE06": 11, "DD-r²SCAN": 1, "r²SCAN": -5}}, "meV_per_%_of_strain_under_uniaxial_stress": {"[1 0 0]": {"HSE06": 14, "DD-r²SCAN": 13, "r²SCAN": 11}, "[1 1 0]": {"HSE06": 6, "DD-r²SCAN": -4, "r²SCAN": -8}, "[0 1 0]": {"HSE06": -4, "DD-r²SCAN": -8, "r²SCAN": -9}}}}], "levels": [{"transition": "(+1/-1)", "above_the_valence_band_eV": {"HSE06": 5.21, "DD-r²SCAN": 7.07, "r²SCAN": 4.36}, "growth_of_its_distance_from_the_valence_band_meV_per_GPa": {"HSE06": 14, "DD-r²SCAN": 13, "r²SCAN": 10}, "growth_of_its_distance_from_the_conduction_band_meV_per_GPa": {"HSE06": 91, "DD-r²SCAN": 116, "r²SCAN": 83}}], "agreement_of_the_methods": "Each of the defect's volumes and slopes has 3 methods. Of the 12 that aren't close to zero, they differ on the sign of 1 (the biaxial slope for the charge -1 on (0 0 1)), and their range is a median 38% of the largest size. They agree on the order of the charges' volumes.", "series_in_HSE06": {"hydrostatic_pressure": {"volume_change_%": [-1.5, 0.0, 1.5], "pressure_GPa": [0.52, 0.0, -0.45], "band_gap_eV": [7.754, 7.702, 7.649], "charge_+1": {"change_in_formation_energy_meV": [-26, 0, 33], "the_same_at_the_conduction_band_meV": [26, 0, -20], "mean_distance_from_H_to_its_1_nearest_Si_Å": [1.466, 1.466, 1.467]}, "charge_-1": {"change_in_formation_energy_meV": [-11, 0, 11], "mean_distance_from_H_to_its_1_nearest_Si_Å": [1.523, 1.523, 1.523], "mean_distance_from_an_empty_site_of_O_to_its_neighbours_Å": [1.27, 1.27, 1.27]}, "(+1/-1)_above_the_valence_band_eV": [5.213, 5.205, 5.195]}, "biaxial_strain_on_(0 0 1)": {"strain_%": [-2.0, -1.0, 0.0, 1.0, 2.0], "stress_GPa": [-1.82, -0.88, 0.0, 0.78, 1.53], "volume_change_per_unit_strain": 1.85, "band_gap_eV": [7.834, 7.768, 7.702, 7.633, 7.55], "rise_of_the_valence_top_beyond_its_mean_slope_meV": [-1, -1, 0, 4, 21], "charge_+1": {"change_in_formation_energy_meV": [-60, -28, 0, 32, 82], "the_same_at_the_conduction_band_meV": [72, 37, 0, -37, -70], "mean_distance_from_H_to_its_1_nearest_Si_Å": [1.465, 1.466, 1.466, 1.467, 1.467]}, "charge_-1": {"change_in_formation_energy_meV": [-10, -7, 0, 9, 13], "mean_distance_from_H_to_its_1_nearest_Si_Å": [1.521, 1.522, 1.523, 1.523, 1.522], "mean_distance_from_an_empty_site_of_O_to_its_neighbours_Å": [1.275, 1.272, 1.27, 1.269, 1.271]}, "(+1/-1)_above_the_valence_band_eV": [5.23, 5.216, 5.205, 5.194, 5.171]}, "uniaxial_stress_along_[1 0 0]_unless_another_is_named": {"strain_%": [-1.0, 0.0, 1.0], "stress_GPa": [-0.8, 0.0, 0.8], "volume_change_per_unit_strain": 0.89, "band_gap_eV": [7.733, 7.702, 7.657], "rise_of_the_valence_top_beyond_its_mean_slope_meV": [0, 0, 13], "charge_+1": {"direction": ["[1 0 0]", null, "[1 1 0]"], "change_in_formation_energy_meV": [-46, 0, 3], "the_same_at_the_conduction_band_meV": [-16, 0, -43], "mean_distance_from_H_to_its_1_nearest_Si_Å": [1.466, 1.466, 1.467]}, "charge_-1": {"direction": ["[1 0 0]", null, "[0 1 0]"], "change_in_formation_energy_meV": [-12, 0, -17], "mean_distance_from_H_to_its_1_nearest_Si_Å": [1.522, 1.523, 1.523], "mean_distance_from_an_empty_site_of_O_to_its_neighbours_Å": [1.272, 1.27, 1.27]}, "(+1/-1)_above_the_valence_band_eV": [5.222, 5.205, 5.196]}}, "run_times": ["HSE06 relaxation and search for lower states of the perfect supercell, in the DFT code (144 atoms): 24 s on one H200.", "HSE06 relaxation and search for lower states, in the DFT code, 2 runs (144 atoms): 27 to 30 s each on one H200.", "HSE06 relaxations and searches for lower states under strain of the perfect supercell, in the DFT code, 2 runs (144 atoms): 36 to 37 s each on one H100.", "HSE06 relaxations and searches for lower states under strain of the perfect supercell, in the DFT code, 3 runs (144 atoms): 38 to 68 s each on one H200.", "HSE06 relaxations and searches for lower states under strain, in the DFT code, 2 runs (144 atoms): 136 to 162 s each on one H200.", "DD-r²SCAN relaxation and search for lower states of the perfect supercell, in the DFT code (144 atoms): 47 s on one H200.", "DD-r²SCAN relaxation and search for lower states, in the DFT code, 2 runs (144 atoms): 42 s each on one H200.", "r²SCAN relaxation and search for lower states of the perfect supercell, in the DFT code (144 atoms): 97 s on 8 vCPUs (AMD EPYC).", "r²SCAN relaxation and search for lower states, in the DFT code, 2 runs (144 atoms): 87 to 90 s each on 8 vCPUs (AMD EPYC)."]}